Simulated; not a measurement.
{"formula": "CsBiCr2O8", "space_group": "C2/m", "property": "band gap", "method": {"name": "HSE06, without phonons or spin–orbit coupling, but for the values that name the coupling", "program": "dft", "known_error": "We have no test on chromates, and in our tests on 35 oxides of other early transition metals with wide gaps, HSE06 lay 1.0 eV above the measured edge of absorption on average."}, "notes": ["The chromate ion also absorbs light below this gap, by an excitation within the ion, so the gap is no edge of absorption.", "The change that spin–orbit coupling makes to the gap is from HSE06 made self-consistent with it.", "Coordinates of k are in the reciprocal axes of the conventional cell."], "structure": {"cell": {"a": 9.002, "b": 5.859, "c": 8.824, "beta": 97.38}, "sites": [["Cs", "2a", 0, 0, 0], ["Bi", "2c", 0, 0, 0.5], ["Cr", "4i", 0.3909, 0, 0.7034], ["O", "4i", 0.2581, 0, 0.5562], ["O", "4i", 0.3228, 0, 0.862], ["O", "8j", 0.0049, 0.2671, 0.3059]], "relaxed_in": "r²SCAN", "starting_structure": "a guess, made by putting other elements into another crystal's structure, and relaxing or resizing it with learned potentials"}, "values": {"band_gap_eV": 2.79, "gap_type": "indirect", "valence_top_at": "Γ", "conduction_bottom_at": "zone-boundary point k = (1, 0, 0)", "least_direct_gap_eV": 3.17, "least_direct_gap_at": "zone-boundary point k = (0, 0, 0.5)", "band_gap_with_spin_orbit_eV": 2.61, "least_direct_gap_with_spin_orbit_eV": 3.08}, "ground_state": {"method": "r²SCAN", "program": "dft", "energy_above_hull_meV_per_atom": 0, "band_gap_eV": 1.98, "band_gap_with_spin_orbit_eV": 1.84, "magnetic_order": "none"}, "run_times": {"this_property": ["HSE06 single point with band energies, 2 runs (12 atoms): 12 s (18 k-points, bands at 1 k-point) and 25 s (48 k-points, bands at 3 k-points) on 16 vCPUs (Intel Xeon).", "HSE06+SOC single point with band energies (12 atoms, 18 k-points, bands at 1 k-point): 54 s on 16 vCPUs (Intel Xeon).", "Together these used 24 vCPU-minutes."]}}